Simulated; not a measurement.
{"property": "local vibrational modes of a defect", "host": "Hf₀.₅Zr₀.₅O₂ in hafnia's polar orthorhombic form, with Hf and Zr in alternate (001) planes", "formula": "HfZrO4", "defect": "C on a site of O paired with an interstitial H", "symbol": "C_O–H_i", "charge": "+3", "space_group_of_the_host": "Pc", "series": ["Local modes of an interstitial H paired with another defect, in Hf₀.₅Zr₀.₅O₂ in hafnia's polar orthorhombic form, with Hf and Zr in alternate (001) planes", "Local modes of C_O–H_i in Hf₀.₅Zr₀.₅O₂ in hafnia's polar orthorhombic form, with Hf and Zr in alternate (001) planes, by charge", "Local modes of C_O–H_i(+3) across hosts"], "method": "Every value is calculated by DFT, and not measured, in the plane-wave PAW program VASP 6.6.1, and is in the meta-GGA r²SCAN unless it's under another method's name. The cell has 96 sites, on the lattice of r²SCAN in our DFT code, with one mean-value k-point, a cutoff of 500 eV and the PAW files C_GW_new, H_GW, Hf_sv_GW, O_GW_new and Zr_sv_GW. Its charge has a uniform background, and its forces no correction for that. Each run began with a rough one in PBEsol, from neutral atoms, whose mismatch in charge can set off a BRMIX warning there. The form and spin that it starts from were the lowest at this charge in HSE06, in a search of many sites, shapes and spins in our DFT code, on an earlier build, in which this charge is stable for some Fermi levels. That leaves out states whose carrier spreads into the host's bands. Such a search misses a lower form in about 4% of cases. r²SCAN relaxed that start, and moved each light atom (H#2 and C#1) by ±0.02 Å along three axes. The other force constants began as the perfect supercell's in r²SCAN, with guessed springs for new bonds. Those that a local mode needs were then calculated, by further moves along it, until at least 95% of it lay along calculated moves. That analysis is by our own code. To compare methods, the screened hybrid HSE06 and the GGAs PBEsol and RPBE were each set to relax the defect in that cell, and to move it there along the highest of those modes, up to three (only the highest of a degenerate set), allowing for a small change in their shape. All keep that one lattice. Each method's own would change its values. A stretch's anharmonic levels solve Schrödinger's equation on r²SCAN's curve along that mode alone. That leaves out its coupling to bends, rotation and the neighbours' own motion, which matters most for H between two atoms or in a strong hydrogen bond. There is no dispersion term, spin–orbit coupling, temperature or zero-point expansion of the lattice.", "lab_check": "For modes of H, r²SCAN passed a check against 43 measured lines, mostly stretches, in Si, Ge, III–V and II–VI compounds and oxides. Taking the anharmonic fundamental where one is given, it was 3.3% off on average and 12% at worst, and its changes between defects in one host were 15% off, with the right sign in all 61 that were over 3%. Ten of those stretches have only a harmonic value, which was 5% too high on average. With the same anharmonic shifts, HSE06 was about 4% off (mostly too high), PBEsol 6% (mostly too low) and RPBE 3%. For modes of heavier atoms, r²SCAN passed a check against 45 measured lines in semiconductors, with none in an oxide. It found no mode for one. Its harmonic values of the rest were 2.0% off on average and 9% at worst, and its changes between defects in one host were 8% off, with the right sign in 269 of the 270 that were over 3%. HSE06 was about 2% off, and PBEsol and RPBE 3 to 4% too low. Over both H and heavier atoms, 45 isotope shifts were 4.6% off. Most of the measured lines were read in abstracts, reviews and tables, and no mode in a gap of the host's bands was among them.", "known_error": "In 95 defects in oxides, nitrides and other crystals with wide gaps, a cell of about twice this size changed local modes by 0.5% on average and 2.6% at most, but for one that relaxed otherwise. A 2×2×2 k-mesh changed those of about 120 defects by 0.2% on average and 3% at most. Harder PAW files at 950 eV changed 115 defects' modes by 0.5% on average and 7% at most. Moving every atom changed three defects' by at most 0.2%. A mode near a band's edge can count as local in one cell and not in another, and one can be missed if it's weakly localised, above all in a gap, or if it lies mostly on a displaced neighbour. Under 1,000 cm⁻¹ HSE06's values, which come from its forces, are now and then rough. ", "definitions": "A local mode here lies outside the perfect crystal's phonon bands (over 1% above their top, or in a gap and 2.5% clear of them), and has at least 30% of its kinetic energy on the light atoms and their neighbours. The defect's other atoms may have modes of their own, which are given apart, and only where they were calculated and lie over 2% above the bands. The point group is that of the atoms within about 3 Å of the defect, to 0.05 Å. Modes that it makes degenerate are given as one, at their mean, since the cell's shape and its k-points can split them, and can lower the point group too. Wavenumbers are harmonic unless they're called anharmonic, and are for each element's commonest isotope. Whether a mode shows in infrared absorption or Raman scattering isn't calculated. A light atom's force constants and own wavenumbers are with every other atom held, along its three principal axes, and aren't lines of a spectrum. Its quartiles are those of the wavenumbers among which its kinetic energy along that axis is shared once all atoms move. Inside the host's bands these are rough, since they rest mostly on the perfect crystal's force constants, and are no sharp lines. A small v is a vacancy.", "notes": ["In the search r²SCAN preferred a somewhat different structure, so in r²SCAN this one may be metastable."], "structure_in_r²SCAN": {"shape": "One C lies between the sites, with 1 H at 1.09 Å, 2 O at 1.44 to 1.46 Å, 1 Hf at 2.23 Å and 2 Zr at 2.53 to 2.65 Å. One H lies between the sites, with 1 C at 1.09 Å, 4 O at 2.03 to 2.22 Å, 1 Zr at 2.42 Å and 1 Hf at 2.43 Å. A 3-fold site of O is empty, 1.33 Å from the C and 1.39 Å from the H. Those two atoms are 1.09 Å apart.", "point_group": "C1", "atoms_Å": {"C#1": "0.000 0.000 0.000", "H#2": "0.365 -0.116 1.026", "O#3": "-1.121 0.903 0.084", "O#4": "-0.540 -1.308 -0.349", "Hf#5": "0.801 -0.617 -1.988", "Zr#6": "0.460 2.298 0.963", "Hf#7": "0.740 -0.612 3.372", "Zr#8": "-2.379 -0.690 0.936"}, "largest_force_left_eV/Å": 0.009}, "electrons_in_r²SCAN": {"net_spin_μB": 0, "least_gap_within_one_spin_at_the_k_point_eV": 3.82, "energies_of_other_net_spins_above_it_unrelaxed_eV": {"2 μB": 3.82}}, "top_of_the_host's_phonon_bands_in_r²SCAN": "784 cm⁻¹, from the force constants of a perfect cell of 144 sites. Those lack the long-range field of the longest longitudinal optical waves, which may lie higher, or in a gap. Without that field a gap among the optical bands can also close, and a mode in it then isn't listed.", "local_modes": [{"r²SCAN_wavenumber_cm⁻¹": 3009, "degeneracy": 1, "lies": "284% above the host's phonon bands", "motion": "It mainly stretches C#1–H#2.", "shares_of_its_kinetic_energy": {"H#2": 0.93, "C#1": 0.07}, "moves_for_a_longest_of_1": {"C#1": "-0.03 0.01 -0.07", "H#2": "0.32 -0.13 0.94"}, "changes_of_bonds_with_those_moves": {"C#1–H#2": 1.08, "H#2–Zr#6": 0.14, "H#2–Hf#7": -0.98}, "isotopes_in_r²SCAN": [{"change": "D in place of H at H#2", "wavenumber_cm⁻¹": 2200, "shift_cm⁻¹": -808.3, "ratio_of_H's_to_D's": 1.367}, {"change": "¹³C in place of ¹²C at C#1", "wavenumber_cm⁻¹": 3001, "shift_cm⁻¹": -7.5}], "anharmonic_in_r²SCAN": {"fundamental_cm⁻¹": 2890, "change_from_the_harmonic_%": -3.9, "first_overtone_cm⁻¹": 5667, "fundamental_with_D_cm⁻¹": 2137, "ratio_of_H's_to_D's": 1.353, "change_in_C#1–H#2_in_Å_and_energy_in_eV": ["-0.279 2.207", "-0.140 0.401", "0.000 0.000", "0.140 0.233", "0.279 0.735", "0.419 1.337"], "notes": ["Of the terms that are left out, the neighbours' giving way to its mean pull would by itself lower it by roughly 1%."]}, "by_method_cm⁻¹": {"r²SCAN": 3009, "HSE06": 3044, "PBEsol": 2870, "RPBE": 2951}, "methods'_range_as_%_of_their_mean": 5.9}, {"r²SCAN_wavenumber_cm⁻¹": 1377, "degeneracy": 1, "lies": "76% above the host's phonon bands", "motion": "H#2 moves across its bond to C#1: a bend, or wag.", "shares_of_its_kinetic_energy": {"H#2": 0.94, "C#1": 0.02, "O#4": 0.02}, "moves_for_a_longest_of_1": {"H#2": "0.18 -0.96 -0.20"}, "changes_of_bonds_with_those_moves": {"H#2–Zr#6": 0.95}, "isotopes_in_r²SCAN": [{"change": "D in place of H at H#2", "wavenumber_cm⁻¹": 1009, "shift_cm⁻¹": -368.6, "ratio_of_H's_to_D's": 1.365}, {"change": "¹³C in place of ¹²C at C#1", "wavenumber_cm⁻¹": 1376, "shift_cm⁻¹": -1.1}], "by_method_cm⁻¹": {"r²SCAN": 1377, "HSE06": 1389, "PBEsol": 1299, "RPBE": 1321}, "methods'_range_as_%_of_their_mean": 6.7}, {"r²SCAN_wavenumber_cm⁻¹": 1202, "degeneracy": 1, "lies": "53% above the host's phonon bands", "motion": "H#2 moves across its bond to C#1: a bend, or wag.", "shares_of_its_kinetic_energy": {"H#2": 0.74, "C#1": 0.19, "O#3": 0.04, "O#4": 0.04}, "moves_for_a_longest_of_1": {"C#1": "0.03 -0.01 -0.14", "H#2": "-0.96 -0.23 0.18", "O#3": "0.03 -0.03 0.04", "O#4": "0.02 0.03 0.04"}, "changes_of_bonds_with_those_moves": {"H#2–Zr#6": 0.27, "C#1–Hf#5": -0.14}, "isotopes_in_r²SCAN": [{"change": "D in place of H at H#2", "wavenumber_cm⁻¹": 972, "shift_cm⁻¹": -229.7, "ratio_of_H's_to_D's": 1.236}, {"change": "¹³C in place of ¹²C at C#1", "wavenumber_cm⁻¹": 1193, "shift_cm⁻¹": -8.5}], "by_method_cm⁻¹": {"r²SCAN": 1202, "HSE06": 1203, "PBEsol": 1134, "RPBE": 1164}, "methods'_range_as_%_of_their_mean": 5.9}, {"r²SCAN_wavenumber_cm⁻¹": 957, "degeneracy": 1, "lies": "22% above the host's phonon bands", "shares_of_its_kinetic_energy": {"C#1": 0.61, "O#3": 0.28, "O#4": 0.1}, "moves_for_a_longest_of_1": {"C#1": "1.00 -0.06 -0.05", "H#2": "-0.03 -0.07 0.25", "O#3": "-0.52 0.27 -0.01", "O#4": "-0.22 -0.25 -0.08"}, "changes_of_bonds_with_those_moves": {"H#2–Hf#7": -0.26, "C#1–O#3": 1.39, "C#1–O#4": 0.63, "C#1–Hf#5": -0.43, "C#1–Zr#6": -0.11, "C#1–Zr#8": 0.91}, "isotopes_in_r²SCAN": [{"change": "¹³C in place of ¹²C at C#1", "wavenumber_cm⁻¹": 934, "shift_cm⁻¹": -22.6}, {"change": "¹⁸O in place of ¹⁶O at O#3", "wavenumber_cm⁻¹": 943, "shift_cm⁻¹": -14.0}]}, {"r²SCAN_wavenumber_cm⁻¹": 886, "degeneracy": 1, "lies": "13% above the host's phonon bands", "motion": "C#1 moves to and fro between O#3 and O#4, lengthening one distance as it shortens the other: an asymmetric stretch.", "shares_of_its_kinetic_energy": {"C#1": 0.61, "O#4": 0.23, "O#3": 0.08, "H#2": 0.03}, "moves_for_a_longest_of_1": {"C#1": "0.06 0.96 0.26", "H#2": "-0.61 0.03 0.38", "O#3": "0.21 -0.25 0.02", "O#4": "-0.25 -0.46 -0.07"}, "changes_of_bonds_with_those_moves": {"H#2–Hf#7": -0.27, "C#1–O#3": -0.88, "C#1–O#4": 1.47, "C#1–Hf#5": 0.49, "C#1–Zr#6": -1.01, "C#1–Zr#8": 0.22}, "isotopes_in_r²SCAN": [{"change": "D in place of H at H#2", "wavenumber_cm⁻¹": 868, "shift_cm⁻¹": -18.0, "ratio_of_H's_to_D's": 1.021}, {"change": "¹³C in place of ¹²C at C#1", "wavenumber_cm⁻¹": 865, "shift_cm⁻¹": -21.1}, {"change": "¹⁸O in place of ¹⁶O at O#4", "wavenumber_cm⁻¹": 874, "shift_cm⁻¹": -12.0}]}], "light_atoms_in_r²SCAN": [{"atom": "H#2", "neighbours_Å": {"C#1": 1.095, "Zr#6": 2.417, "Hf#7": 2.427}, "principal_axes": [{"axis": "-0.33 0.13 -0.94", "force_constant_eV/Å²": 31.5, "own_wavenumber_cm⁻¹": 2913, "quartiles_cm⁻¹": [3010, 3010, 3010]}, {"axis": "-0.17 0.97 0.19", "force_constant_eV/Å²": 6.64, "own_wavenumber_cm⁻¹": 1338, "quartiles_cm⁻¹": [1380, 1380, 1380]}, {"axis": "0.93 0.22 -0.30", "force_constant_eV/Å²": 4.21, "own_wavenumber_cm⁻¹": 1066, "quartiles_cm⁻¹": [890, 1200, 1200]}], "harmonic_zero_point_energy_saved_by_D_meV": 93}, {"atom": "C#1", "neighbours_Å": {"H#2": 1.095, "O#3": 1.442, "O#4": 1.457, "Hf#5": 2.23, "Zr#6": 2.533, "Zr#8": 2.648}, "principal_axes": [{"axis": "-0.29 -0.06 -0.96", "force_constant_eV/Å²": 46.0, "own_wavenumber_cm⁻¹": 1021, "quartiles_cm⁻¹": [530, 570, 890]}, {"axis": "0.93 -0.25 -0.26", "force_constant_eV/Å²": 29.4, "own_wavenumber_cm⁻¹": 816, "quartiles_cm⁻¹": [410, 960, 960]}, {"axis": "0.23 0.97 -0.13", "force_constant_eV/Å²": 24.3, "own_wavenumber_cm⁻¹": 743, "quartiles_cm⁻¹": [410, 890, 890]}]}], "bonds_by_method_Å": {"C#1–H#2": {"r²SCAN": 1.095, "HSE06": 1.094, "PBEsol": 1.113, "RPBE": 1.101}}, "host_crystal": {"primitive_cell_Å": ["0.0000 5.0511 0.0000", "-0.0077 0.0000 5.0781", "5.2654 0.0000 -0.0080"], "supercell_matrices": {"96 sites": [[0, 0, 2], [1, 2, 0], [-2, 0, 1]]}}, "run_times": ["r²SCAN relaxation, force constants and local modes, in VASP, in the small cell (97 atoms): 6,385 s on 16 vCPUs (AMD EPYC).", "HSE06 relaxation and displacements, in VASP, in the small cell (97 atoms): 9,813 s on 32 vCPUs (AMD EPYC).", "PBEsol relaxation and displacements, in VASP, in the small cell (97 atoms): 975 s on 16 vCPUs (AMD EPYC).", "RPBE relaxation and displacements, in VASP, in the small cell (97 atoms): 1,302 s on 16 vCPUs (AMD EPYC).", "r²SCAN single point at another spin, in VASP, in the small cell (97 atoms): 237 s on 16 vCPUs (AMD EPYC)."]}